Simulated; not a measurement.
{"formula": "Mn4AuS8", "space_group": "F-43m", "property": "magnetic ground state among collinear orders", "method": {"name": "r²SCAN", "program": "dft", "known_error": "On metals of V to Ni other than oxides and halides in our tests, it told rightly whether a magnet has a net moment or is an antiferromagnet in 82 of 96, made strong magnets' net moments 14% too large on average, and gave moments to 13 of 22 that have no magnetic order. Its competing phases and elements may have used any of our builds. Put on one zero, their energies agreed within 0.13 meV per atom in nine of ten, but about one magnetic run in fifty ended in another state."}, "notes": ["The moments are spins alone, and a site's is that within a sphere whose radius is about 0.4 of its atom's shortest bond.", "A label such as S1 counts that element's sites, in the structure's order.", "The values with spin–orbit coupling rest on a further run, with no atom moved and the spins started along c. All the others leave it out.", "The polarisation is averaged over about 0.1 eV.", "Without a U, r²SCAN can turn an insulating sulfide or selenide with moments into a metal, as r²SCAN did GaV₄S₈ in our tests, though most such metals had no gap in HSE06 either.", "r²SCAN can give a metal moments that are too large, or that the real one lacks, and can choose the wrong order."], "caution": "Some of these results are doubtful; see the notes after them.", "values": {"magnetic_order": "ferromagnetic", "kind_of_order_is_decided_in_this_method": true, "net_moment_μB_per_formula_unit": 13.0, "magnetisation_T": 0.62, "site_moments_μB": {"Au": -0.11, "Mn": 3.32, "S1": -0.13, "S2": -0.12}, "spin_polarisation_at_fermi_level_percent": 99, "whole_band_gap_of_the_insulating_spin_eV": 0.42, "with_spin_orbit": {"sizes_of_spin_moments_μB": {"Mn": 3.32}, "net_spin_moment_μB_per_formula_unit": 13.0}, "without_it_on_the_same_k_points": {"sizes_of_spin_moments_μB": {"Mn": 3.32}, "net_spin_moment_μB_per_formula_unit": 13.0}, "list_of_orders": [{"order": "parallel spins", "energy_meV_per_magnetic_atom": 0}, {"order": "spins opposed in half of the Mn–Mn pairs at 3.39 Å, none at 3.64 Å and half at 6.09 Å", "energy_meV_per_magnetic_atom": 21}, {"order": "spins opposed in 2/3 of the Mn–Mn pairs at 3.39 Å, none at 3.64 Å and 2/3 at 6.09 Å", "energy_meV_per_magnetic_atom": 21}, {"order": "spins opposed in 2/3 of the Mn–Mn pairs at 3.39 Å, 2/3 at 3.64 Å and 2/3 at 6.09 Å", "energy_meV_per_magnetic_atom": 43}]}, "structure": {"cell": {"a": 9.948}, "sites": [["Au", "4a", 0, 0, 0], ["Mn", "16e", 0.3794, 0.3794, 0.3794], ["S", "16e", 0.1387, 0.1387, 0.1387], ["S", "16e", 0.6169, 0.6169, 0.6169]], "relaxed_in": "r²SCAN", "starting_structure": "a guess, made by putting other elements into a known structure and scaling its cell"}, "ground_state": {"method": "r²SCAN", "program": "dft", "energy_above_hull_meV_per_atom": 43}, "notes_on_the_results": {"notes": ["By their coarse meshes of k-points, the list's energies can be several meV off.", "This is the lowest state found from six collinear starts. The list's distances and energies, per Mn, are from rougher runs with fewer k-points, on the structure relaxed from parallel spins. With the two compared states relaxed and with the full k-points, the best other state (spins opposed in 2/3 of the pairs at 3.39 Å, none at 3.64 Å and 2/3 at 6.09 Å) lies 10.0 meV per Mn higher. The list leaves out further states, from +61 up.", "The best other state, which lay at +21 meV per Mn in the rougher runs, has relaxed into a structure that differs from the ground state's by a strain of up to 1.5% and shifts of up to 0.02 Å. A start with parallel spins that is relaxed from there reaches no clearly lower form.", "It is a half-metal, with its gap in the minority spin."]}}